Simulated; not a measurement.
{"capacitor": "A film of polar (Pca2₁) Hf₀.₅Zr₀.₅O₂ (111), 6 cation planes thick, at the polar bulk's lattice, between Rh(111) electrodes, polarised upwards, with one O vacancy just under cation plane 6 (by its place in the cubic fluorite), on a site that is fourfold in the bulk", "model": "It's a periodic stack at 0 K, which starts as one domain with abrupt, coherent interfaces, though the search may move their outermost anions. One slab of the electrode joins the film's top to the next image's bottom, which shorts the capacitor. The cell's area is 45.3 Å², each plane has 4 of the film's cations, and the electrodes are strained onto it. The alloy is one ordered arrangement, with the same composition in every layer, so its gap can differ from a random alloy's. Unless a change is named, the film starts stoichiometric, with each face ending in a whole plane of O, one for each outermost cation. Its polar axis is at about 55° to its normal. Polarisation is counted from the cubic fluorite's, with every O kept between its two planes of cations.", "method": "Plane-wave PAW DFT in VASP 6.6.1 at 520 eV, with 4 irreducible k-points, Gaussian smearing of 0.15 eV and no spin. For each face the learned potential PET-MAD proposed structures, from a basin-hopping search of the registry and the outermost atoms' places, at one orientation of the electrode. Where it found several low ones, they were ranked by three DFT steps each, in a film of 4 cation planes whose middle was held as in the bulk. The whole stack's atoms and its third cell vector were then relaxed in r²SCAN+rVV10, with PET-MAD proposing the steps. Every other method is a single point on that structure. In that relaxed stack PET-MAD tried 2 anions to take. After three DFT steps its best starts had -1.83 eV (where the defect left its sort of site), -0.26 eV (from the unrelaxed site) (where the defect left its sort of site), 0.00 eV and 0.01 eV (from the unrelaxed site) over the one that was relaxed in r²SCAN+rVV10, as a neutral cell. The defect repeats every 45 Å² (2.2×10¹⁴ cm⁻²), with its nearest image 7.1 Å away. A defect can trade electrons with the electrodes, and a charged one is then a sheet of charge, which can cost more than a dilute one would. The O goes to O₂ at 0 K, with no zero-point energy or correction of the molecule's binding. Where atoms took each other's sites, the defect is given where it ended. The emptied site is carried with the cation planes beside it. The bands' shifts are those of the electrostatic potential at the cations. A barrier is the distance from the Fermi level to the film's band edge, extrapolated to its outermost cations along the straight line of the electrostatic potential at its middle's atoms, whose slope is the field. In a polar (001) fluorite that line is fitted with a tail from each face, which falls to 31% a plane, so its field is the one that the middle would have without the faces' distortions. r²SCAN+rVV10's edges are those of a crystal that repeats the film's middle, on a Γ-centred mesh and without spin–orbit coupling. A layer's offset is null where it lacks a fifth or more of the bulk's anions.", "known_errors": "These energies have no measured values to be checked against. Faces of nearly the same energy can have very different barriers, and the search can miss a lower one. Between HfO₂, Hf₀.₅Zr₀.₅O₂ and ZrO₂ on one electrode, beyond the usual shift between those films, 30% of the barriers differed by over 0.25 eV (14% of their mean), and the worst by 2.5 eV, which can reverse the change on switching. So such a difference may come from the face that was found, and not from the film or electrode.", "numerical_checks": "The relaxation took 5 DFT points, and left a largest force of 0.013 eV/Å. A single point with spin ended with no moment over 0.05 µB.", "the_film's_bulk": {"lattice": "stress-free", "atoms_in_its_cell": 12, "that_cell's_r²SCAN+rVV10_edges_A": [5.245, 5.035, 5.057], "angles_deg": [90.0, 90.0, 90.0], "gaps_eV": {"r²SCAN+rVV10": 4.59, "PBEsol": 4.03, "LDA": 3.97, "RPBE": 4.14, "TASK": 5.33, "HSE06": 5.75}, "the_polar_phase's_r²SCAN+rVV10_polarisation_across_the_film_uC_per_cm2": 31.9, "its_PBEsol_optical_permittivity": 5.31}, "the_electrodes": {"crystal": "fcc Rh", "face": "Rh(111)", "r²SCAN+rVV10_bulk_a_b_c_A": [3.795, 3.795, 3.795], "principal_strains_to_fit_the_film_percent": [3.2, 0.5], "atomic_planes": 5, "atoms_in_its_first_plane": {"Rh": 7}}, "energy_to_make_it_eV": {"r²SCAN+rVV10": 5.64, "PBEsol": 5.13, "LDA": 5.55, "RPBE": 4.84, "the_methods_agree_in_sign": "yes", "PBEsol_on_a_finer_k-mesh": 5.1}, "without_the_defect": {"outcome": "It stays polar, with 105% of the bulk's polarisation across its middle.", "r²SCAN+rVV10_barriers_at_the_bottom_and_top_eV": {"for_electrons": [2.06, 2.16], "for_holes": [2.53, 2.43]}, "r²SCAN+rVV10_upward_field_MV_per_cm": 0.7}, "r²SCAN+rVV10_surroundings": {"the_emptied_site": {"height_above_the_bottom_cation_plane_A": 14.21, "its_nearest_atoms_before_A": "Hf 2.14; Zr 2.17; Hf 2.18; Zr 2.25; O 2.50; O 2.53; O 2.53; O 2.68", "and_after_A": "O 1.97; Hf 2.28; O 2.30; Zr 2.31; Zr 2.41; O 2.42; Hf 2.46; O 2.58"}, "electrons_that_the_electrode's_own_atoms_gain_at_the_bottom_and_top_by_Bader": [0.03, 0.66], "cation_planes_from_the_bottom": {"height_A": [0.0, 2.96, 5.91, 8.86, 11.8, 14.79], "cations'_offset_above_their_layer's_anions_A": [0.13, 0.17, 0.16, 0.15, 0.14, 0.46], "that_offset_in_the_bulk_A": [0.17, 0.17, 0.17, 0.17, 0.17, 0.17], "states_at_the_Fermi_level_per_eV_and_cation": [0.055, 0.0032, 0.00017, 0.00032, 0.0053, 0.11], "cations'_mean_Bader_charge_e": [2.59, 2.67, 2.67, 2.67, 2.66, 2.4], "that_offset_without_the_defect_A": [0.14, 0.18, 0.18, 0.18, 0.17, 0.23], "the_defect's_shift_of_the_bands_against_the_Fermi_level_eV": [-0.06, -0.12, -0.21, -0.27, -0.42, -0.03]}}, "r²SCAN+rVV10_structure": {"formula": "O47Hf12Zr12Rh35", "cell_A": [[-3.486, 6.227, 0.0], [-7.27, 0.0, 0.0], [1.458, -2.128, 28.82]], "only_these_atoms_are_printed": "those within 4.5 Å of the defect", "the_emptied_site_x_y_z_A": [-4.97, 5.62, 14.21], "atoms_x_y_z_A": "O -7.62 0.70 10.54; O -4.12 3.95 10.76; O -3.07 0.14 10.97; Hf -3.18 2.17 11.64; Hf -4.79 5.53 11.76; Zr -6.97 2.30 11.84; Zr -8.33 5.44 11.94; O -6.45 4.40 12.48; O -10.27 5.51 12.80; O -1.49 1.23 12.84; O -3.90 2.97 13.28; O -4.05 0.04 13.81; O -6.56 2.40 13.93; O -8.58 3.76 13.98; Zr -3.06 4.42 14.71; Hf -6.88 4.50 14.74; Hf -4.82 1.66 14.75; Zr -0.96 1.63 14.95; O -6.52 0.29 15.21; O -5.00 3.94 15.23; O -2.93 2.23 15.35; Rh -5.87 1.04 17.21; Rh -7.28 5.56 17.24; Rh -5.22 3.81 17.30; Rh -3.17 2.00 17.35; Rh -1.18 0.21 17.35; Rh -9.86 4.67 17.39"}, "notes_on_the_results": {"doubts": ["At one face or both, the electrode's atoms moved by a median of up to 0.6 Å against the film, so the energy includes its sliding or rearranging."]}, "run_times": ["r²SCAN+rVV10 relaxation of the film's bulk crystal in VASP (12 atoms): 830 s on 32 vCPUs (AMD EPYC).", "r²SCAN+rVV10, PBEsol, LDA, RPBE, TASK band edges of the film's bulk crystal in VASP (12 atoms): 117 s on 32 vCPUs (AMD EPYC).", "HSE06 band edges of the film's bulk crystal in VASP (12 atoms): 3,415 s on 32 vCPUs (AMD EPYC).", "r²SCAN+rVV10 Berry phases and PBEsol optical permittivity of the film's bulk crystal in VASP (12 atoms): 938 s on 32 vCPUs (AMD EPYC).", "r²SCAN+rVV10 relaxation of an electrode's bulk crystal in VASP (4 atoms): 387 s on 16 vCPUs (AMD EPYC).", "r²SCAN+rVV10 relaxation and single points of a molecule in VASP (2 atoms): 313 s on 16 vCPUs (AMD EPYC).", "search for an interface's structure with the learned potential PET-MAD, 2 runs (71 atoms): 302 to 363 s each on 32 vCPUs (AMD EPYC).", "first relaxation of a capacitor with the learned potential PET-MAD, 7 runs (83 to 107 atoms): 12 to 28 s each on 8 vCPUs (AMD EPYC, Intel Xeon).", "r²SCAN+rVV10 relaxation of a capacitor in VASP, with steps from PET-MAD, 14 runs (83 to 107 atoms): 942 to 4,095 s each on 32 vCPUs (AMD EPYC, Intel Xeon).", "search for a defect's site with the learned potential PET-MAD, 2 runs (107 atoms): 260 to 262 s each on 32 vCPUs (Intel Xeon).", "r²SCAN+rVV10 single point of a capacitor in VASP, with Bader charges by critic2, 2 runs (106 to 107 atoms): 720 to 1,077 s each on 32 vCPUs (AMD EPYC, Intel Xeon).", "PBEsol, LDA, RPBE single points of a capacitor in VASP, 2 runs (106 to 107 atoms): 903 to 1,217 s each on 32 vCPUs (AMD EPYC).", "PBEsol single point of a capacitor in VASP, 2 runs (106 to 107 atoms): 571 to 1,168 s each on 32 vCPUs (AMD EPYC, Intel Xeon).", "r²SCAN+rVV10 single point of a capacitor with spin in VASP, 2 runs (106 to 107 atoms): 1,756 to 2,887 s each on 32 vCPUs (Intel Xeon).", "TASK single point of a capacitor in VASP (107 atoms): 729 s on 32 vCPUs (Intel Xeon).", "r²SCAN+rVV10 band edges and Berry phase of a crystal that repeats the film's middle in VASP (12 atoms): 97 s on 32 vCPUs (AMD EPYC)."]}